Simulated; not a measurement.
{"property": "binding of a point defect to a dislocation", "host": "W", "host_structure": "bcc", "dislocation": "1/2⟨111⟩ screw dislocation", "burgers_vector": "1/2⟨111⟩, 2.73 Å long", "line": "⟨111⟩", "defect": "interstitial S", "series": ["Interstitials at the 1/2⟨111⟩ screw dislocation in W, by defect", "Interstitial S at the dislocations of W, by dislocation", "Interstitial S at the 1/2⟨111⟩ screw dislocation in bcc elements, by host"], "definition": "The defect's energy in the perfect crystal less that at its best place found at the core, each over the same cell without it, so that a positive value means attraction. The defect is defined by the atoms added and removed, and may take any shape.", "cell": "A periodic cell of 693 atoms, 8.2 Å long along the line, has two straight dislocations of opposite sign. Each lies 24 Å from the nearest other, and the cell was strained to cancel its mean normal stresses across the line, which leaves shear stresses of up to 0.2 GPa. One dislocation takes the defect.", "method": "Plane-wave PAW DFT in our DFT code, at 0 K, with no vibrations or spin–orbit coupling. Every run has a cutoff of 330 eV (the middle of its fade, and below the program's default for many elements), with our DFT code's larger frozen core for W, and Gaussian smearing of 0.25 eV. PBEsol relaxed the structures, at its own lattice. The values in r²SCAN and RPBE are single points on those, scaled to each one's own volume. Each supercell's energy follows our DFT code's search for lower electronic states, magnetic ones included. The reference is a perfect supercell of 216 atoms with the same length along the line. Forces are under 0.02 eV/Å, with the atoms over 11 Å across the line from the defect held, on a 1×1×2 k-mesh that is shifted by a quarter step. Half-shifted meshes of 2×2×8 and 3×3×8 in the two cells, run from the same moments with no new search, change PBEsol's binding by -0.18 eV, which is added to each method's value. They also decide between places within 0.08 eV.", "search": "At the core the learned potential PET-MAD made 80 relaxations, from unlike hollows and other places and from random leaps. DFT relaxed 1 structures: the lowest of those. The perfect crystal was searched likewise, with 1 in DFT.", "known_errors": "This kind of calculation narrowly missed its check against measurements. r²SCAN gave 9 of 13 bindings within a factor of 1.5 (median error 18%), while H in Al, N in Fe, O in Ta and Ag in Al were 36 to 70% too weak. Differences between like cases had 13 of 16 signs right, but a median error of 53%, where 50% was allowed. That covers only the hosts Al, Fe, Ni, Cu, Ag, Ta and W. In a test with embedded-atom potentials, this cell bound a vacancy 0% more strongly in W and 6% more strongly in Fe than a cell over twice as wide. In 5 DFT repeats, a line at least half as long again changed the binding by 0.015 eV (3%) on average. In 11 random cases, a search twice as wide and from another seed changed none by over 0.03 eV (3%). On nine bindings in Al, Cu, Mo and W, eight of them in smaller cells, r²SCAN in VASP differed by 0.012 eV (2%) on average, and by at most 0.035 eV (9%). On 27 in Al, Nb and Ta it differed by 0.029 eV (4%) on average, and most for Fe, whose moments differed too: by 0.12 eV (14%) in Ta, and by 0.23 eV in Nb, where our DFT code found no binding. In 58 tests of r²SCAN, PBEsol and RPBE on small cells, these settings gave forces within 0.5% of those at 600 eV with the default cores.", "binding_energy_eV": {"PBEsol": 4.56, "r²SCAN": 4.56, "RPBE": 4.29}, "agreement": "All find attraction. They span 0.27 eV, or 6% of their mean size.", "structures_in_PBEsol": {"about": "Of the main states. Atoms are given in Å from the guest, with z along the line, and at the core y normal to {110}. The crystal's nearest neighbours are 2.73 Å apart. An interstitial's clean site is the six nearest atoms of the clean cell. A Löwdin charge depends on its basis, and suits only a comparison of the two places.", "clean_core": {"atoms_unlike_the_crystal's_by_common_neighbour_analysis_in_2.73_ang_of_line": {"other": 3}}, "at_the_core": {"ang_from_the_core's_middle": 1.4, "clean_site's_Voronoi_volume_percent_over_the_crystal's": 2.8, "nearest_atoms": "6 W at 2.26–2.29 Å", "host_atoms_that_moved_over_0.3_bonds": 0, "Lowdin_charge_e": 0.35, "moment_added_to_the_cell_muB": 0.0, "atoms": ["S 0.00 0.00 0.00", "W -0.01 -1.76 -1.41", "W -1.52 0.87 1.43", "W 1.48 0.89 1.47", "W 1.50 0.82 -1.51", "W -1.46 0.85 -1.54", "W 0.02 -1.67 1.56", "W 0.01 3.02 -0.05", "W -2.61 -1.51 0.01", "W 2.62 -1.50 0.03", "W -0.01 3.04 2.69", "W 1.32 -3.79 0.62", "W -2.63 3.03 -0.61", "W 3.95 0.76 -0.57", "W 2.64 3.04 0.55", "W 2.63 -1.53 -2.70", "W -1.31 -3.82 -0.53", "W -3.96 0.77 0.54", "W -2.63 -1.51 -2.72", "W -2.62 -1.52 2.74"]}, "in_the_perfect_crystal": {"nearest_atoms": "6 W at 2.12–2.30 Å", "host_atoms_that_moved_over_0.3_bonds": 0, "Lowdin_charge_e": 0.38, "moment_added_to_the_cell_muB": 0.0, "atoms": ["S 0.00 0.00 0.00", "W -1.74 0.00 1.20", "W 1.74 0.00 -1.20", "W 1.36 0.00 1.84", "W -1.36 0.00 -1.84", "W 0.00 2.30 0.00", "W 0.00 -2.30 0.00", "W -0.02 -2.25 2.75", "W 0.02 2.25 -2.75", "W -0.02 2.24 2.75", "W 0.02 -2.25 -2.75", "W 2.62 2.25 0.88", "W -2.62 -2.25 -0.88", "W 2.62 -2.25 0.88", "W -2.62 2.25 -0.88", "W -1.31 0.00 3.72", "W 1.31 0.00 -3.73", "W 2.64 2.31 -1.87", "W -2.64 2.31 1.87", "W -2.64 -2.31 1.87", "W 2.64 -2.31 -1.87", "W 3.99 0.00 0.00", "W -3.99 0.00 0.00"]}}, "run_times": ["PBEsol relaxation of the host alone in the dipole's cell, with a search for lower electronic states, in our DFT code (693 atoms): 180 s on one H200.", "a search of a defect's sites and shapes, with the learned potential PET-MAD, 2 runs (216 to 693 atoms): 254 to 346 s each on 16 vCPUs (Intel Xeon).", "PBEsol relaxation of the defect in the dipole's cell, with a search for lower electronic states, in our DFT code (694 atoms): 177 s on one H100.", "PBEsol single point of the host alone in the dipole's cell, on a finer mesh, in our DFT code (693 atoms): 131 s on one H100.", "PBEsol single point of the defect in the dipole's cell, on a finer mesh, in our DFT code (694 atoms): 164 s on one H100.", "r²SCAN single point of the defect in the dipole's cell, with a search for lower electronic states, in our DFT code (694 atoms): 252 s on one H100.", "r²SCAN single point of the host alone in the dipole's cell, with a search for lower electronic states, in our DFT code (693 atoms): 254 s on one H200.", "RPBE single point of the defect in the dipole's cell, with a search for lower electronic states, in our DFT code (694 atoms): 141 s on one H100.", "RPBE single point of the host alone in the dipole's cell, with a search for lower electronic states, in our DFT code (693 atoms): 140 s on one H200.", "PBEsol relaxation of the host alone in the perfect supercell, with a search for lower electronic states, in our DFT code (216 atoms): 1,036 s on 8 vCPUs (AMD EPYC).", "PBEsol relaxation of the defect in the perfect supercell, with a search for lower electronic states, in our DFT code (217 atoms): 1,121 s on 8 vCPUs (AMD EPYC).", "PBEsol single point of the host alone in the perfect supercell, on a finer mesh, in our DFT code (216 atoms): 25 s on one H200.", "PBEsol single point of the defect in the perfect supercell, on a finer mesh, in our DFT code (217 atoms): 28 s on one H200.", "r²SCAN single point of the defect in the perfect supercell, with a search for lower electronic states, in our DFT code (217 atoms): 1,421 s on 8 vCPUs (AMD EPYC).", "r²SCAN single point of the host alone in the perfect supercell, with a search for lower electronic states, in our DFT code (216 atoms): 1,299 s on 8 vCPUs (AMD EPYC).", "RPBE single point of the defect in the perfect supercell, with a search for lower electronic states, in our DFT code (217 atoms): 804 s on 8 vCPUs (AMD EPYC).", "RPBE single point of the host alone in the perfect supercell, with a search for lower electronic states, in our DFT code (216 atoms): 767 s on 8 vCPUs (AMD EPYC)."]}